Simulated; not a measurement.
{"film": "amorphous InGaZnO₄", "defect": "one H in an oxygen vacancy", "series": "Single H atoms in oxygen vacancies in amorphous InGaZnO₄, from site to site", "method": "Plane-wave PAW DFT in our DFT code, at the one k-point (¼, ¼, ¼) and at the film's own fixed lattice. r²SCAN found the structures, with the middle of a smooth cutoff at 330 eV in the searches and then at 540 eV. HSE06, DD-PBE0 and HISS are single points at those structures, at 510 eV. DD-PBE0 has 1/ε∞ = 0.276 of exact exchange, by the film's calculated ε∞, and HISS is a double range-separated hybrid. An even number of electrons was relaxed without spin, and then tested for a lower magnetic state in r²SCAN, but in the hybrids only at saddles with a narrow gap. \"HSE06, relaxed\" is no single point, but has each structure converged again in HSE06. At each charge DFT relaxed starting structures about the site, and for a full shell that stayed there a learned potential proposed more. The lowest form at the site was taken, which needn't be the lowest in the cell. Where hops were searched, it then settled, step by step, into any lower minimum that it reaches with its electrons kept, either over less than 0.2 eV or, if that minimum is no hop away, by a way no higher than its lowest hop. Values are for the settled form unless they say otherwise. Only forms with the H on metal were searched, and a hydroxyl beside trapped electrons may lie lower. Further electrons count as the defect's if a metal within 4.2 Å of the H has a good share of them, so their trap may be a new bond beside it. Some starts at −1 moved metals or an O by 1 to 3 Å to make room for one, and how fast such a form arises is unknown. The learned potential followed up only the first round of those starts, and only where that gave a new or lower form. A hop moves an O or H by over 1.5 Å to another site, or changes what an H is bonded to. It keeps any trapped electrons at every minimum and saddle on its way, and in r²SCAN has a barrier back of at least 0.15 eV. Its barrier is r²SCAN's highest saddle over the start, with no zero-point energy or correction for images. Where it has several, those within 0.1 eV of that one were tested too, and some lower ones, as where its prefactor is large. Its rate adds the waiting time over any of them that lengthens the wait by a quarter or more in some method. An untested one may still be the slowest. A rate is along that one way, and counts no time in any minimum but the start. A hop's end may fall further. A single hop may be undone, so these aren't the activation energies of diffusion. Climbing-image nudged elastic bands (NEBs) ran towards the likeliest neighbouring minima. A saddle was sought at each hump, and any that converged was relaxed down both sides, until saddles, or NEBs with no hump, joined the two ends, or a few rounds had run. The lowest hops found are given, with each sort of end in turn. Rates are from harmonic transition-state theory with quantum modes and no thermal expansion, times Skodje and Truhlar's tunnelling factor for a parabolic barrier. A prefactor is one saddle's rate divided by exp(−barrier/kT), so it includes the zero-point energy, which the barrier leaves out. Every method's rate has r²SCAN's prefactor, in which any other mode within 15 cm⁻¹ of zero counts as 15. The modes are the whole cell's, at the lower cutoff. Structures and charges are r²SCAN's. In, Ga and Zn count as bonded to O within 2.65, 2.35 and 2.5 Å, and to H within 2.45, 2.2 and 2.25. A bond to O is broken or made if it passes that by 0.15 Å on both sides. Coordinates are in Å from the O, the vacant site, the H or the middle of two H.", "film's_making": "The film is modelled by 8 cubic, periodic and stoichiometric cells of 168 atoms, with no surface and no hydrogen of their own. A learned potential cooled each from a melt, at 10 K/ps from 1,900 to 700 K, at no pressure. r²SCAN relaxed the cells to zero pressure, though a cube keeps a shear stress of about 1 GPa, and aged them: it put a vacancy (neutral, and +2) or a proton at each O, or a hydride beside each metal atom, relaxed, undid that and relaxed again, and kept any form that was over 0.04 eV lower with no O–O or metal–metal bond. A wider search can still find lower ones. A sputtered or ALD film isn't made so, and its structure may differ.", "known_errors": "At 34 sites r²SCAN's search was repeated with twice the effort and another seed. Of their 50 lowest barriers, 37 stayed within 0.05 eV. The rest moved by a median of 24%, and three several-fold, mostly as the defect began in another form. At the full cutoff and with opposite finite differences, 12 hops' r²SCAN prefactors moved by 0.08 of a decade (root mean square; 20%), but the harmonic approximation itself wasn't tested. Converged again in cells eight times as large, in r²SCAN at the lower cutoff, 61 barriers moved by 0.10 eV (root mean square; 12% of their mean), and most where the defect rearranges the film widely. Nine more had saddles whose filled level lay over r²SCAN's conduction edge or within 0.3 eV of it, and at least four of those ionised. Even with their electrons kept at the defect, the nine fell by 25% on average (17% in HSE06 at those structures), and two by over 75%. At the same structures, 31 r²SCAN barriers differed in VASP by 0.05 eV (root mean square; 6%). Against the RPA at the same structures, 36 barriers of defects with H were on average 12% lower in r²SCAN, and 7 to 8% in HSE06 and DD-PBE0, while HISS's scattered by 12%. For 24 of bare vacancies, the root mean square difference was 5% in HSE06 and DD-PBE0, 10% in r²SCAN and 14% in HISS.", "lab_check": "We found no measured barrier or rate that is known to be this defect's, so these values are unchecked. Models of films' anneals and transistors' drift that were built on like calculations have missed their tests against measurements.", "cell": {"atoms": "In24 Ga24 Zn24 O96", "side_Å": 12.75, "film's_density_g/cm³": 5.84}, "site": "cell 6, site 73 (In3Ga), an O that was chosen at random, apart from its cell's others", "charges": [{"charge": "+1", "start": {"vacant_O_site_in_the_perfect_film": {"its_metals_(and_how_many_O_each_has)": "Ga at 1.91 Å (5 O), In at 2.14 Å (6 O), In at 2.26 Å (6 O), In at 2.33 Å (6 O)", "Bader_charge_e": -1.31, "electron's_potential_energy_over_the_mean_at_O_eV": 0.09}, "hydrogen_is": "H on metal", "hydrogen": [{"nearest_O_Å": 2.56, "its_metals": "Ga at 1.73 Å (4 O), In at 2.11 Å (5 O), In at 2.45 Å (5 O)", "Bader_charge_e": -0.51}]}, "search": "36 relaxations at neighbouring places, 20 NEBs and 24 saddles", "ionising": "It can give electrons to the conduction band, as it becomes a hydroxyl. In r²SCAN the lowest such way found has its top 1.63 eV over the start. That is only an upper bound, and has no rate, since the band lies well over its true edge at this k-point.", "hops": [{"hop": "from H on metal to a hydroxyl", "saddles_on_the_way": 1, "H_moves_Å": [2.92], "film's_change": {"furthest_move": "O by 0.89 Å", "move_over_0.5_Å": "1 O and 1 In", "bonds_broken": "1 Zn–O"}, "saddle": {"its_unstable_mode_moves_most": "H", "hydrogen": [{"nearest_O_Å": 1.392, "next_O_Å": 2.7, "between_those_O_Å": 3.65, "nearest_O's_metals": "In at 2.12 Å (6 O), In at 2.25 Å (5 O), In at 2.28 Å (6 O)", "its_metals": "Ga at 1.98 Å (4 O), In at 2.33 Å (5 O)", "Bader_charge_e": 0.01}], "atoms_within_3.5_Å_of_the_moving_H_xyz": "H 0.00 0.00 0.00; O 0.83 -1.12 -0.07; Ga -1.15 1.55 0.44; In 2.21 0.63 -0.35; O -0.77 1.13 2.33; In 0.93 -1.65 -2.12; O 2.18 0.56 1.77; Ga 0.69 0.17 2.81; O 1.64 0.40 -2.39; O -0.98 -0.76 -2.65; O -2.08 1.40 -1.53; In -0.24 1.35 -2.60; Ga -2.53 -0.45 -1.69; O -2.88 -1.58 -0.30; O 0.50 -1.67 2.84; O -3.00 1.41 1.04; In 1.48 -2.93 1.15", "imaginary_wavenumber_cm⁻¹": 1438}, "end": {"hydrogen_is": "a hydroxyl", "hydrogen": [{"nearest_O_Å": 0.989, "next_O_Å": 1.82, "between_those_O_Å": 2.78, "nearest_O's_metals": "In at 2.14 Å (6 O), In at 2.20 Å (6 O)", "Bader_charge_e": 0.61}], "trapped_electrons": {"of_the_highest_filled_level": "In with 4 O has 22% (and gains 0.74 e), Ga with 4 O has 10% (and gains 0.28 e)", "closest_of_those_metals": "In–Ga at 3.38 Å, against 3.72 in the perfect film"}}, "end_over_the_start_eV": {"r²SCAN": -0.1, "HSE06": -0.2, "DD-PBE0": -0.17, "HISS": -0.04, "HSE06, relaxed": -0.21}, "barrier_eV": {"r²SCAN": 1.29, "HSE06": 1.34, "DD-PBE0": 1.39, "HISS": 1.62, "HSE06, relaxed": 1.34}, "barrier's_range_across_methods": {"eV": 0.33, "percent_of_their_mean": 24}, "zero-point_change_eV": -0.09, "rates": {"100 °C": {"prefactor_THz": 2600.0, "log10_of_the_rate_per_second": {"r²SCAN": -2.0, "HSE06": -2.7, "DD-PBE0": -3.4, "HISS": -6.5, "HSE06, relaxed": -2.6}, "range_in_decades": 4.5, "H's_rate_over_D's": 6.1}, "250 °C": {"prefactor_THz": 500.0, "log10_of_the_rate_per_second": {"r²SCAN": 2.3, "HSE06": 1.8, "DD-PBE0": 1.3, "HISS": -0.9, "HSE06, relaxed": 1.8}, "range_in_decades": 3.2, "H's_rate_over_D's": 2.4}, "400 °C": {"prefactor_THz": 300.0, "log10_of_the_rate_per_second": {"r²SCAN": 4.8, "HSE06": 4.4, "DD-PBE0": 4.0, "HISS": 2.3, "HSE06, relaxed": 4.5}, "range_in_decades": 2.5, "H's_rate_over_D's": 1.9}}}, {"hop": "from H on metal to a hydroxyl", "saddles_on_the_way": 1, "H_moves_Å": [2.96], "film's_change": {"furthest_move": "O by 0.51 Å", "move_over_0.5_Å": "1 O"}, "saddle": {"its_unstable_mode_moves_most": "H", "hydrogen": [{"nearest_O_Å": 1.486, "its_metals": "Ga at 1.60 Å (3 O)", "Bader_charge_e": -0.02}], "atoms_within_3.5_Å_of_the_moving_H_xyz": "H 0.00 0.00 0.00; O -0.35 -0.37 1.40; Ga -1.05 0.56 -1.06; Ga 1.13 -1.32 1.70; O -2.68 0.19 -0.18; O 2.55 -0.86 0.61; In -2.34 -0.17 1.86; In 2.55 -0.86 -1.52; O -1.17 2.37 -1.62; O 1.70 2.35 1.34; O 1.36 -2.64 -1.31; O -1.70 0.01 -2.79", "imaginary_wavenumber_cm⁻¹": 1042}, "end": {"hydrogen_is": "a hydroxyl", "hydrogen": [{"nearest_O_Å": 0.991, "next_O_Å": 1.94, "between_those_O_Å": 2.9, "nearest_O's_metals": "Ga at 1.89 Å (4 O), In at 2.25 Å (5 O)", "Bader_charge_e": 0.62}], "trapped_electrons": {"of_the_highest_filled_level": "Ga with 3 O has 31% (and gains 0.93 e), In with 5 O has 7% (and gains 0.18 e)", "closest_of_those_metals": "Ga–In at 3.44 Å, against 3.72 in the perfect film"}}, "end_over_the_start_eV": {"r²SCAN": 0.61, "HSE06": 0.61, "DD-PBE0": 0.66, "HISS": 0.87, "HSE06, relaxed": 0.61}, "barrier_eV": {"r²SCAN": 1.65, "HSE06": 1.72, "DD-PBE0": 1.74, "HISS": 1.8, "HSE06, relaxed": 1.72}, "barrier's_range_across_methods": {"eV": 0.15, "percent_of_their_mean": 9}, "zero-point_change_eV": -0.02, "rates": {"100 °C": {"prefactor_THz": 28.0, "log10_of_the_rate_per_second": {"r²SCAN": -8.8, "HSE06": -9.8, "DD-PBE0": -10.0, "HISS": -10.9, "HSE06, relaxed": -9.8}, "range_in_decades": 2.1, "H's_rate_over_D's": 2.2}, "250 °C": {"prefactor_THz": 19.0, "log10_of_the_rate_per_second": {"r²SCAN": -2.6, "HSE06": -3.3, "DD-PBE0": -3.5, "HISS": -4.1, "HSE06, relaxed": -3.3}, "range_in_decades": 1.5, "H's_rate_over_D's": 1.7}, "400 °C": {"prefactor_THz": 17.0, "log10_of_the_rate_per_second": {"r²SCAN": 0.9, "HSE06": 0.3, "DD-PBE0": 0.2, "HISS": -0.3, "HSE06, relaxed": 0.3}, "range_in_decades": 1.1, "H's_rate_over_D's": 1.5}}}, {"hop": "H moves among the metals", "saddles_on_the_way": 1, "H_moves_Å": [4.36], "film's_change": {"furthest_move": "O by 0.53 Å", "move_over_0.5_Å": "1 O"}, "saddle": {"its_unstable_mode_moves_most": "H", "hydrogen": [{"nearest_O_Å": 2.267, "its_metals": "Ga at 1.68 Å (4 O)", "Bader_charge_e": -0.44}], "atoms_within_3.5_Å_of_the_moving_H_xyz": "H 0.00 0.00 0.00; Ga -1.25 0.54 -0.99; O 2.24 -0.03 0.32; O -2.24 -0.37 0.33; Ga -1.21 -1.63 1.25; O 0.12 0.51 -2.37; In 2.00 -0.41 -1.70; O -0.81 2.53 -0.84; O 0.44 -2.65 1.21; Ga -0.45 3.03 0.95; O 0.22 2.29 2.50; O -1.35 -1.05 2.99; In 2.63 -1.72 1.52", "imaginary_wavenumber_cm⁻¹": 263}, "end": {"hydrogen_is": "H on metal", "hydrogen": [{"nearest_O_Å": 2.396, "its_metals": "Ga at 1.63 Å (4 O)", "Bader_charge_e": -0.45}]}, "end_over_the_start_eV": {"r²SCAN": 1.83, "HSE06": 1.88, "DD-PBE0": 1.9, "HISS": 2.03, "HSE06, relaxed": 1.86}, "barrier_eV": {"r²SCAN": 2.36, "HSE06": 2.37, "DD-PBE0": 2.38, "HISS": 2.47, "HSE06, relaxed": 2.35}, "barrier's_range_across_methods": {"eV": 0.12, "percent_of_their_mean": 5}, "zero-point_change_eV": -0.01, "rates": {"100 °C": {"prefactor_THz": 75.0, "log10_of_the_rate_per_second": {"r²SCAN": -18.0, "HSE06": -18.1, "DD-PBE0": -18.3, "HISS": -19.5, "HSE06, relaxed": -17.8}, "range_in_decades": 1.7, "H's_rate_over_D's": 1.2}, "250 °C": {"prefactor_THz": 80.0, "log10_of_the_rate_per_second": {"r²SCAN": -8.8, "HSE06": -8.9, "DD-PBE0": -9.1, "HISS": -9.9, "HSE06, relaxed": -8.7}, "range_in_decades": 1.2, "H's_rate_over_D's": 1.2}, "400 °C": {"prefactor_THz": 82.0, "log10_of_the_rate_per_second": {"r²SCAN": -3.7, "HSE06": -3.8, "DD-PBE0": -3.9, "HISS": -4.6, "HSE06, relaxed": -3.6}, "range_in_decades": 0.9, "H's_rate_over_D's": 1.2}}}]}], "note_on_the_runs": "A run of rough relaxations has up to four, with the time of all and the steps of the longest.", "run_times": ["rough r²SCAN relaxations of a search, in our DFT code, 9 runs (168 atoms): 278 to 452 s each on 8 vCPUs (AMD EPYC).", "rough r²SCAN bands, with their saddles and descents, in our DFT code, 20 runs (168 atoms): 390 to 3,347 s each on 8 vCPUs (AMD EPYC, Intel Xeon).", "r²SCAN saddle search and single point, in our DFT code, 4 runs (168 atoms): 252 to 269 s each on 8 vCPUs (AMD EPYC, Intel Xeon).", "single points in HSE06, DD-PBE0, HISS, with the search for lower states, in our DFT code, 6 runs (168 atoms): 37 to 81 s each on one H200.", "HSE06 saddle search and single point, in our DFT code, 3 runs (168 atoms): 30 to 42 s each on one H200.", "r²SCAN relaxation and single point, in our DFT code, 3 runs (168 atoms): 200 to 276 s each on 8 vCPUs (AMD EPYC).", "HSE06 relaxation and single point, in our DFT code, 3 runs (168 atoms): 24 to 31 s each on one H200.", "the whole cell's rough r²SCAN force constants, by finite differences, in our DFT code, 4 runs (168 atoms): 161 to 200 s each on one H200."]}